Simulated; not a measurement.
{"material": "I-42m V₃S(110) on I4/mmm Ba₂ZrO₄(001)", "family": "metals on semiconductors and insulators", "design": {"substrate": "Ba2ZrO4", "film": "V3S", "fit": 1}, "method": "One abrupt interface between two stoichiometric slabs in vacuum, at 0 K, with the film strained to the substrate. Indices are on the axes of each space group's standard setting. Each crystal was relaxed beforehand in r²SCAN+rVV10 in VASP. The learned potential PET-MAD ranked its faces and endings, and with D3 chose the arrangement, and but for magnetic metals and some other magnets set the film's thinning and inner displacements and each slab's far face, which DFT holds as they are. r²SCAN+rVV10 in our DFT code (PAW, 480 eV, dipole correction) relaxed up to 6 Å on each side of the interface, and the same atoms of each slab alone, for up to three pairs of endings. The values are those of the pair with the highest work of separation less the cost of its two cuts, which is the potential's less what the bare slabs gain in DFT. Band edges are those of the unstrained bulk crystals in HSE06, plus any spin–orbit shift from r²SCAN in VASP, lined up by the atoms' potentials in each slab's middle, and followed to the interface along any field there.", "check_against_measurements": {"summary": "The barriers were compared with published measurements on 249 pairs, whatever face was measured and with a pair's two barriers related by its measured gap, and were 0.45 eV off for electrons and 0.53 for holes (root mean square), with the largest misses on wide gaps. Their differences between two substrates under one metal beat predicting none, though for electrons only narrowly without the gaps of over 5 eV, but those between two metals on one substrate didn't: they were 0.44 eV off against 0.38, though 70% of those measured at 0.2 eV or more had the right sign. The works were compared with those of 62 pairs, mostly from liquid drops on ceramics or glass and then raised by 28% (the median by which the solid metals' calculated surface energies exceed their liquids' measured surface tensions), and were 0.76 J/m² too high on average, most of all on nitrides, SiC and diamond, and their differences were worse than predicting none (1.04 against 0.54 J/m²). The dipole is unchecked. Where two metals' barriers were calculated to differ by 0.65 eV or more, the measured difference was typically a third of that, so a ranking of metals is the calculation's, and may not hold in real contacts. The 25 electron barriers that were calculated at 0.6 eV or less, with 1.5 eV or more for holes, were 0.5 eV too low on average. About a fifth of the library was added after this comparison: most of its magnets, ordered alloys and semimetals, every crystal of over 24 atoms, and those with Pr, Nd or a noble gas. Eleven electron barriers with those metals, seven of them Cr's, were then 0.77 eV off, or 0.43 without Cr on BN, which was 2.2 eV too low. Three more were stopped unfinished.", "properties": {"electron barrier": {"bar": "missed, with an error in a change of substrate of 0.63 eV, against a bar of 0.40 and 1.31 for predicting no change", "least_change_taken_as_resolved": "0.65 eV"}, "hole barrier": {"bar": "missed, with an error in a change of substrate of 0.80 eV, against a bar of 0.40 and 1.71 for predicting no change", "least_change_taken_as_resolved": "0.8 eV"}}, "failed": {"a barrier's change between two metals on one substrate": "an error of 0.44 eV, against a bar of 0.40 and 0.38 for predicting no change", "work of separation": "an error in a change of 1.04 J/m², against a bar of 0.45 and 0.54 for predicting no change"}}, "known_limit": "Against measurements of liquid metals on crystals with a gap, this method's works of separation did worse than predicting no change. They are those of ideal, clean faces, and can be many times the measured ones, above all on diamond, SiC and nitrides. Our DFT code often warns that a k-mesh, which is shifted off Γ, lacks the crystal's symmetry. For 107 bulk crystals with that warning, the HSE06 gaps were within 0.1 eV of VASP's. Its effect on the slabs is untested.", "warnings": ["Nothing tests how far the two crystals would react in time, or whether this interface could be grown. Other faces, endings or oxygen contents can give very different values."], "caution": "Some of these results are doubtful; see the notes after them.", "substrate": {"formula": "Ba2ZrO4", "space_group": "I4/mmm", "lattice_lengths_A": [4.182, 4.182, 13.431], "face": "(001)", "cells_in_the_ending": 1, "outer_planes_before_relaxing": "BaO, ZrO₂ at 2.1 Å", "on_the_relaxed_bare_face": "each element's outermost atom lies at a depth of 0.0 Å for O, 0.1 Å for Ba and 2.1 Å for Zr", "hse06_gap_eV": 4.61, "r2scan_rvv10_gap_without_spin_orbit_coupling_eV": 3.61, "spin_orbit_coupling_included": true, "bare_ionisation_energy_eV": 4.77, "bare_electron_affinity_eV": 0.16}, "film": {"formula": "V3S", "space_group": "I-42m", "lattice_lengths_A": [9.382, 9.382, 4.521], "face": "(110)", "cells_in_the_ending": 1, "outer_planes_before_relaxing": "V₃, S₂ at 0.7 Å, V at 1.4 Å, V₄ at 2.7 Å", "on_the_relaxed_bare_face": "each element's outermost atom lies at a depth of 0.0 Å for V and 0.1 Å for S", "note": "The lattice lengths are the unstrained crystal's, and the bare levels the strained film's.", "bare_work_function_eV": 3.64}, "fit": "3 cells of V₃S(110) on 5 of Ba₂ZrO₄(001), with [1-13] along [2-10], in 87.4 Å² and 201 atoms; the film is strained by −0.3% and −2.5% in the plane and +1.4% along its normal", "values": {"electron_barrier_eV": 0.54, "hole_barrier_eV": 4.07, "work_of_separation_J_per_m2": 1.37, "shortest_distance_across_A": 1.9, "interface_dipole_eV": 2.94}, "standard_errors": {}, "definitions": {"electron_barrier_eV": "The substrate's conduction edge less the Fermi level.", "hole_barrier_eV": "The Fermi level less the substrate's valence edge.", "work_of_separation_J_per_m2": "The energy to part the interface into two relaxed slabs, with the film still strained.", "shortest_distance_across_A": "The shortest distance between an atom of the substrate and one of the film.", "interface_dipole_eV": "How far joining raises the film's levels against the substrate's, from where a common vacuum level puts them."}, "search": ["the learned potential PET-MAD, with D3's dispersion, relaxed 32 placings, and has a work of separation of 1.65 J/m² for this one", "Ba₂ZrO₄ ends, before relaxing and in one cell of its face, in BaO, ZrO₂ at 2.1 Å", "V₃S ends, before relaxing and in one cell of its face, in V₃, S₂ at 0.7 Å, V at 1.4 Å, V₄ at 2.7 Å"], "other_endings": [], "bonding": "shortest distance across 1.90 Å (V–O, the film's atom first); contacts within 1.17 times their covalent radii and 0.7 Å of both atoms' shortest: V–O 4.6 per nm² at 1.90–2.38 Å, S–Ba 8.0 per nm² at 3.02–3.67 Å, V–Ba 11.4 per nm² at 3.09–3.77 Å", "structure": {"cell_A": [[4.182, 8.363, 0.0], [-8.363, 4.182, 0.0], [0.0, 0.0, 44.8]], "symbols": "O Ba Zr O O Ba O O Ba Zr O O Ba O O Ba Zr O O Ba O O Ba Zr O O Ba O O Ba Zr O O Ba O O Ba Zr O O Ba O O Ba Zr O O Ba O O Ba Zr O O Ba O O Ba Zr O O Ba O O Ba Zr O O Ba O O Ba Zr O O Ba O O Ba Zr O O Ba O O Ba Zr O O Ba O O Ba Zr O O Ba O O Ba Zr O O Ba O V V V S S V V V V V V S S V V V V V V S S V V V V V V S S V V V V V V S S V V V V V V S S V V V V V V S S V V V V V V S S V V V V V V S S V V V V V V S S V V V V V V S S V V V V V V S S V V V", "substrate_atoms": 105, "positions_from_the_learned_potential_A": [[-4.19, 4.19, 6.66], [-2.09, 6.28, 6.78], [-4.18, 4.18, 8.72], [-2.1, 4.18, 8.73], [-4.19, 6.27, 8.73], [-2.09, 6.27, 10.73], [-4.19, 4.19, 10.87], [-2.09, 6.27, 13.34], [-4.18, 4.18, 13.47], [-2.09, 6.27, 15.46], [-4.18, 6.27, 15.46], [-2.09, 4.18, 15.46], [-4.18, 4.18, 17.44], [-2.09, 6.27, 17.57], [-4.27, 4.16, 20.14], [-2.04, 6.29, 20.16], [-4.22, 4.18, 22.18], [-2.13, 4.18, 22.17], [-4.18, 6.26, 22.28], [-2.04, 6.16, 24.16], [-4.43, 4.23, 24.47], [-4.19, 8.37, 6.66], [-2.09, 10.46, 6.78], [-4.18, 8.37, 8.72], [-2.1, 8.36, 8.73], [-4.19, 10.46, 8.73], [-2.09, 10.45, 10.73], [-4.19, 8.37, 10.87], [-2.09, 10.45, 13.34], [-4.18, 8.36, 13.47], [-2.09, 10.45, 15.46], [-4.18, 10.45, 15.46], [-2.09, 8.36, 15.46], [-4.18, 8.36, 17.44], [-2.09, 10.45, 17.57], [-4.05, 8.32, 20.11], [-2.06, 10.42, 20.16], [-4.13, 8.34, 22.14], [-2.05, 8.35, 22.31], [-4.16, 10.43, 22.21], [-2.17, 10.5, 24.15], [-4.02, 8.37, 24.41], [4.17, 8.37, 6.66], [-6.27, 6.28, 6.78], [-0.0, 0.0, 8.72], [-6.28, 4.18, 8.73], [-0.01, 2.09, 8.73], [-6.28, 6.27, 10.73], [-0.01, 0.01, 10.87], [-6.27, 6.27, 13.34], [0.0, 0.0, 13.47], [-6.27, 6.27, 15.46], [0.0, 2.09, 15.46], [-6.27, 4.18, 15.46], [0.0, 0.0, 17.44], [-6.27, 6.27, 17.57], [-4.14, 12.51, 20.09], [-6.29, 6.27, 20.15], [4.15, 8.35, 22.12], [-6.31, 4.19, 22.28], [-0.01, 2.07, 22.17], [-6.34, 6.35, 24.1], [3.93, 8.31, 24.43], [-0.01, 4.19, 6.66], [2.09, 6.28, 6.78], [-0.0, 4.18, 8.72], [2.09, 4.18, 8.73], [-0.01, 6.27, 8.73], [2.09, 6.27, 10.73], [-0.01, 4.19, 10.87], [2.09, 6.27, 13.34], [0.0, 4.18, 13.47], [2.09, 6.27, 15.46], [-0.0, 6.27, 15.46], [2.09, 4.18, 15.46], [0.0, 4.18, 17.44], [2.09, 6.27, 17.57], [-0.0, 4.16, 20.0], [2.07, 6.27, 20.15], [-0.01, 4.18, 22.12], [-6.22, 8.33, 22.11], [0.01, 6.29, 22.08], [2.08, 6.13, 24.07], [0.04, 4.28, 24.1], [-0.01, 8.37, 6.66], [-2.09, 2.09, 6.78], [-0.0, 8.37, 8.72], [2.09, 8.36, 8.73], [-0.01, 10.46, 8.73], [-2.09, 2.09, 10.73], [-0.01, 8.37, 10.87], [-2.09, 2.09, 13.34], [0.0, 8.36, 13.47], [-2.09, 2.09, 15.46], [0.0, 10.45, 15.46], [2.09, 8.36, 15.46], [0.0, 8.36, 17.44], [-2.09, 2.09, 17.57], [-0.04, 8.46, 20.14], [-2.12, 2.09, 20.16], [0.04, 8.37, 22.24], [2.11, 8.36, 22.07], [-4.19, 2.11, 22.32], [-2.01, 2.15, 24.19], [0.37, 8.31, 24.41], [-1.53, 2.02, 38.14], [1.46, 6.26, 37.83], [0.51, 3.62, 37.82], [-5.64, 8.52, 38.03], [-0.74, 5.51, 38.03], [-2.16, 3.91, 37.01], [-5.44, 9.84, 35.75], [-0.3, 2.25, 35.74], [0.93, 7.38, 35.75], [0.26, 4.83, 35.74], [3.43, 8.03, 34.5], [-0.72, 5.56, 33.78], [-5.72, 8.56, 33.8], [0.42, 3.62, 33.36], [1.51, 6.33, 33.35], [-4.26, 10.18, 33.09], [-2.17, 3.91, 31.73], [-6.14, 8.41, 31.45], [-0.25, 5.73, 31.43], [1.98, 6.47, 31.01], [-0.03, 3.45, 31.08], [-1.44, 1.77, 30.29], [2.26, 7.77, 29.02], [-0.97, 4.36, 29.14], [1.65, 5.29, 29.09], [0.97, 2.73, 29.16], [-4.17, 10.17, 27.68], [-0.0, 3.41, 26.97], [2.04, 6.53, 27.05], [-0.17, 5.73, 27.01], [-6.18, 8.39, 27.08], [3.61, 8.17, 26.27], [-4.31, 10.39, 38.14], [-5.51, 6.26, 37.83], [-6.46, 3.62, 37.82], [-4.25, 4.34, 38.03], [0.65, 1.33, 38.03], [3.42, 8.09, 37.01], [-4.04, 5.65, 35.75], [-3.09, 10.61, 35.74], [-6.04, 7.38, 35.75], [-6.71, 4.83, 35.74], [-3.54, 8.03, 34.5], [0.67, 1.38, 33.78], [-4.33, 4.38, 33.8], [-6.55, 3.62, 33.36], [-5.46, 6.33, 33.35], [-2.87, 6.0, 33.09], [3.41, 8.09, 31.73], [-4.75, 4.23, 31.45], [-7.23, 5.7, 31.44], [-5.02, 6.45, 30.99], [-2.83, 11.81, 31.07], [-4.22, 10.12, 30.28], [-4.74, 7.72, 29.05], [-7.95, 4.29, 29.08], [-5.31, 5.24, 29.04], [-1.74, 11.11, 29.17], [-2.87, 5.99, 27.83], [-6.81, 3.47, 27.09], [-4.94, 6.41, 26.96], [-7.12, 5.72, 27.14], [-4.58, 4.18, 26.34], [-3.75, 8.24, 26.25], [-2.92, 6.2, 38.14], [-4.12, 2.08, 37.83], [-0.89, 7.81, 37.82], [1.33, 8.52, 38.03], [-2.14, 9.69, 38.03], [-3.55, 8.09, 37.01], [-2.65, 1.47, 35.75], [-1.7, 6.43, 35.74], [-4.65, 3.2, 35.75], [-1.13, 9.01, 35.74], [-2.15, 3.85, 34.5], [-2.12, 9.74, 33.78], [1.25, 8.56, 33.8], [-0.97, 7.81, 33.36], [-4.06, 2.15, 33.35], [-1.47, 1.81, 33.09], [-3.56, 8.09, 31.73], [0.82, 8.41, 31.44], [-1.66, 9.88, 31.44], [-3.63, 2.27, 31.0], [-1.41, 7.64, 31.0], [-2.83, 5.94, 30.3], [-3.33, 3.54, 29.04], [-2.42, 8.52, 29.04], [0.29, 9.43, 29.03], [-0.4, 6.98, 29.0], [-1.41, 1.69, 27.77], [-1.53, 7.61, 26.88], [-3.52, 2.15, 26.93], [-1.51, 9.86, 27.14], [0.71, 8.27, 26.38], [-2.2, 4.04, 26.96]], "relaxed_positions_A": [[-4.19, 4.19, 6.66], [-2.09, 6.28, 6.78], [-4.18, 4.18, 8.72], [-2.1, 4.18, 8.73], [-4.19, 6.27, 8.73], [-2.09, 6.27, 10.73], [-4.19, 4.19, 10.87], [-2.09, 6.27, 13.34], [-4.18, 4.18, 13.47], [-2.09, 6.27, 15.46], [-4.18, 6.27, 15.46], [-2.09, 4.18, 15.46], [-4.18, 4.18, 17.44], [-2.09, 6.27, 17.57], [-4.27, 4.19, 20.12], [-2.07, 6.29, 20.2], [-4.22, 4.19, 22.21], [-2.13, 4.2, 22.16], [-4.19, 6.28, 22.25], [-2.02, 6.2, 24.19], [-4.42, 4.22, 24.42], [-4.19, 8.37, 6.66], [-2.09, 10.46, 6.78], [-4.18, 8.37, 8.72], [-2.1, 8.36, 8.73], [-4.19, 10.46, 8.73], [-2.09, 10.45, 10.73], [-4.19, 8.37, 10.87], [-2.09, 10.45, 13.34], [-4.18, 8.36, 13.47], [-2.09, 10.45, 15.46], [-4.18, 10.45, 15.46], [-2.09, 8.36, 15.46], [-4.18, 8.36, 17.44], [-2.09, 10.45, 17.57], [-4.1, 8.34, 20.09], [-2.05, 10.44, 20.2], [-4.15, 8.35, 22.14], [-2.07, 8.37, 22.22], [-4.18, 10.44, 22.21], [-2.14, 10.48, 24.17], [-4.0, 8.35, 24.4], [4.17, 8.37, 6.66], [-6.27, 6.28, 6.78], [-0.0, 0.0, 8.72], [-6.28, 4.18, 8.73], [-0.01, 2.09, 8.73], [-6.28, 6.27, 10.73], [-0.01, 0.01, 10.87], [-6.27, 6.27, 13.34], [0.0, 0.0, 13.47], [-6.27, 6.27, 15.46], [0.0, 2.09, 15.46], [-6.27, 4.18, 15.46], [0.0, 0.0, 17.44], [-6.27, 6.27, 17.57], [-4.13, 12.52, 20.07], [-6.29, 6.26, 20.19], [4.14, 8.35, 22.13], [-6.32, 4.19, 22.25], [-0.02, 2.07, 22.19], [-6.32, 6.34, 24.13], [3.92, 8.31, 24.4], [-0.01, 4.19, 6.66], [2.09, 6.28, 6.78], [-0.0, 4.18, 8.72], [2.09, 4.18, 8.73], [-0.01, 6.27, 8.73], [2.09, 6.27, 10.73], [-0.01, 4.19, 10.87], [2.09, 6.27, 13.34], [0.0, 4.18, 13.47], [2.09, 6.27, 15.46], [0.0, 6.27, 15.46], [2.09, 4.18, 15.46], [0.0, 4.18, 17.44], [2.09, 6.27, 17.57], [0.0, 4.14, 19.99], [2.07, 6.27, 20.18], [-0.02, 4.18, 22.12], [-6.24, 8.33, 22.11], [0.0, 6.29, 22.02], [2.02, 6.18, 24.09], [0.06, 4.33, 24.1], [-0.01, 8.37, 6.66], [-2.09, 2.09, 6.78], [-0.0, 8.37, 8.72], [2.09, 8.36, 8.73], [-0.01, 10.46, 8.73], [-2.09, 2.09, 10.73], [-0.01, 8.37, 10.87], [-2.09, 2.09, 13.34], [0.0, 8.36, 13.47], [-2.09, 2.09, 15.46], [0.0, 10.45, 15.46], [2.09, 8.36, 15.46], [0.0, 8.36, 17.44], [-2.09, 2.09, 17.57], [-0.03, 8.47, 20.05], [-2.14, 2.1, 20.2], [0.02, 8.37, 22.22], [2.1, 8.36, 22.02], [-4.19, 2.12, 22.24], [-2.09, 2.09, 24.21], [0.25, 8.32, 24.27], [-1.48, 2.01, 38.21], [1.5, 6.25, 37.9], [0.55, 3.61, 37.89], [-5.6, 8.51, 38.1], [-0.7, 5.5, 38.1], [-2.11, 3.9, 37.08], [-5.4, 9.83, 35.82], [-0.26, 2.24, 35.82], [0.97, 7.37, 35.82], [0.31, 4.82, 35.81], [3.47, 8.02, 34.57], [-0.68, 5.55, 33.85], [-5.68, 8.55, 33.87], [0.46, 3.61, 33.43], [1.55, 6.32, 33.42], [-4.22, 10.17, 33.16], [-2.13, 3.9, 31.8], [-6.13, 8.39, 31.53], [-0.23, 5.72, 31.5], [2.01, 6.46, 31.07], [0.01, 3.46, 31.09], [-1.42, 1.76, 30.33], [2.25, 7.76, 29.07], [-1.0, 4.35, 29.15], [1.67, 5.24, 29.14], [0.99, 2.67, 29.15], [-4.19, 10.16, 27.71], [-0.02, 3.36, 26.91], [2.04, 6.5, 27.09], [-0.15, 5.68, 26.96], [-6.24, 8.37, 27.08], [3.56, 8.13, 26.27], [-4.27, 10.37, 38.21], [-5.47, 6.25, 37.9], [-6.42, 3.61, 37.89], [-4.2, 4.33, 38.1], [0.69, 1.32, 38.1], [3.46, 8.08, 37.08], [-4.0, 5.64, 35.82], [-3.05, 10.6, 35.82], [-6.0, 7.37, 35.82], [-6.66, 4.82, 35.81], [-3.5, 8.02, 34.57], [0.71, 1.37, 33.85], [-4.29, 4.37, 33.87], [-6.51, 3.61, 33.43], [-5.42, 6.32, 33.42], [-2.82, 5.98, 33.16], [3.45, 8.08, 31.8], [-4.73, 4.22, 31.51], [-7.19, 5.7, 31.52], [-4.98, 6.46, 31.06], [-2.79, 11.81, 31.09], [-4.2, 10.12, 30.31], [-4.71, 7.76, 29.13], [-7.98, 4.3, 29.12], [-5.32, 5.27, 29.1], [-1.75, 11.11, 29.15], [-2.84, 6.0, 27.86], [-6.87, 3.46, 27.08], [-4.91, 6.43, 27.01], [-7.06, 5.72, 27.11], [-4.58, 4.2, 26.43], [-3.74, 8.25, 26.28], [-2.88, 6.19, 38.21], [-4.08, 2.07, 37.9], [-0.84, 7.79, 37.89], [1.37, 8.51, 38.1], [-2.1, 9.68, 38.1], [-3.51, 8.08, 37.08], [-2.61, 1.46, 35.82], [-1.65, 6.42, 35.82], [-4.6, 3.18, 35.82], [-1.09, 9.0, 35.81], [-2.11, 3.84, 34.57], [-2.07, 9.73, 33.85], [1.29, 8.55, 33.87], [-0.93, 7.79, 33.43], [-4.02, 2.14, 33.42], [-1.43, 1.8, 33.16], [-3.52, 8.08, 31.8], [0.84, 8.39, 31.49], [-1.61, 9.88, 31.51], [-3.59, 2.27, 31.06], [-1.37, 7.66, 31.02], [-2.81, 5.95, 30.36], [-3.33, 3.56, 29.11], [-2.4, 8.55, 29.08], [0.26, 9.42, 29.09], [-0.39, 6.92, 29.04], [-1.4, 1.69, 27.84], [-1.51, 7.62, 26.91], [-3.5, 2.17, 26.96], [-1.47, 9.88, 27.12], [0.74, 8.28, 26.6], [-2.17, 4.03, 26.95]], "largest_force_eV_per_A": 0.163}, "notes_on_the_results": {"warnings": ["The slab of Ba₂ZrO₄ carries a field, by which its levels are put 0.15 eV lower at the interface than in its middle. The values are less sure for that.", "Relaxation hadn't settled in the joined cell (0.16 eV/Å)."]}, "run_times": ["structure search with the learned potential PET-MAD and D3 (201 atoms): 271 s on 16 vCPUs (Intel Xeon).", "r²SCAN+rVV10 potentials and edges of a bulk crystal in our DFT code (7 atoms): 8 s on 16 vCPUs (AMD EPYC).", "HSE06 band edges of a bulk crystal in our DFT code (7 atoms): 9 s on 16 vCPUs (AMD EPYC).", "r²SCAN+rVV10 relaxation of a slab in our DFT code (201 atoms): 4,722 s on 16 vCPUs (Intel Xeon).", "r²SCAN+rVV10 relaxation of a slab in our DFT code, 2 runs (201 atoms): 6,629 to 10,736 s each on 16 vCPUs (Intel Xeon).", "r²SCAN+rVV10 single point of a slab in our DFT code (201 atoms): 1,377 s on 60 vCPUs (Intel Xeon).", "r²SCAN+rVV10 relaxation of a slab in our DFT code, 2 runs (96 to 105 atoms): 44 to 491 s each on 16 vCPUs (AMD EPYC, Intel Xeon).", "r²SCAN+rVV10 single point of a slab in our DFT code, 2 runs (96 to 105 atoms): 80 to 102 s each on 16 vCPUs (AMD EPYC, Intel Xeon)."]}